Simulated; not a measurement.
{"film": "amorphous InGaZnO₄ of low density (5.53 g/cm³)", "defect": "one H in an oxygen vacancy", "series": "Single H atoms in oxygen vacancies in amorphous InGaZnO₄ of low density (5.53 g/cm³), from site to site", "method": "Plane-wave PAW DFT in our DFT code, at the one k-point (¼, ¼, ¼) and at the film's own fixed lattice. r²SCAN found the structures, with the middle of a smooth cutoff at 330 eV in the searches and then at 540 eV. HSE06, DD-PBE0 and HISS are single points at those structures, at 510 eV. DD-PBE0 has 1/ε∞ = 0.292 of exact exchange, by the film's calculated ε∞, and HISS is a double range-separated hybrid. An even number of electrons was relaxed without spin, and then tested for a lower magnetic state in r²SCAN, but in the hybrids only at saddles with a narrow gap. \"HSE06, relaxed\" is no single point, but has each structure converged again in HSE06. At each charge DFT relaxed starting structures about the site, and for a full shell that stayed there a learned potential proposed more. The lowest form at the site was taken, which needn't be the lowest in the cell. Where hops were searched, it then settled, step by step, into any lower minimum that it reaches with its electrons kept, either over less than 0.2 eV or, if that minimum is no hop away, by a way no higher than its lowest hop. Values are for the settled form unless they say otherwise. Only forms with the H on metal were searched, and a hydroxyl beside trapped electrons may lie lower. Further electrons count as the defect's if a metal within 4.2 Å of the H has a good share of them, so their trap may be a new bond beside it. Some starts at −1 moved metals or an O by 1 to 3 Å to make room for one, and how fast such a form arises is unknown. The learned potential followed up only the first round of those starts, and only where that gave a new or lower form. A hop moves an O or H by over 1.5 Å to another site, or changes what an H is bonded to. It keeps any trapped electrons at every minimum and saddle on its way, and in r²SCAN has a barrier back of at least 0.15 eV. Its barrier is r²SCAN's highest saddle over the start, with no zero-point energy or correction for images. Where it has several, those within 0.1 eV of that one were tested too, and some lower ones, as where its prefactor is large. Its rate adds the waiting time over any of them that lengthens the wait by a quarter or more in some method. An untested one may still be the slowest. A rate is along that one way, and counts no time in any minimum but the start. A hop's end may fall further. A single hop may be undone, so these aren't the activation energies of diffusion. Climbing-image nudged elastic bands (NEBs) ran towards the likeliest neighbouring minima. A saddle was sought at each hump, and any that converged was relaxed down both sides, until saddles, or NEBs with no hump, joined the two ends, or a few rounds had run. The lowest hops found are given, with each sort of end in turn. Rates are from harmonic transition-state theory with quantum modes and no thermal expansion, times Skodje and Truhlar's tunnelling factor for a parabolic barrier. A prefactor is one saddle's rate divided by exp(−barrier/kT), so it includes the zero-point energy, which the barrier leaves out. Every method's rate has r²SCAN's prefactor, in which any other mode within 15 cm⁻¹ of zero counts as 15. The modes are the whole cell's, at the lower cutoff. Structures and charges are r²SCAN's. In, Ga and Zn count as bonded to O within 2.65, 2.35 and 2.5 Å, and to H within 2.45, 2.2 and 2.25. A bond to O is broken or made if it passes that by 0.15 Å on both sides. Coordinates are in Å from the O, the vacant site, the H or the middle of two H.", "film's_making": "The film is modelled by 8 cubic, periodic and stoichiometric cells of 168 atoms, with no surface and no hydrogen of their own. A learned potential cooled each from a melt, at 10 K/ps from 1,900 to 700 K, in a swollen box that it then released, which left it less dense, with wider voids. r²SCAN relaxed the cells to zero pressure, though a cube keeps a shear stress of about 1 GPa, and aged them: it put a vacancy (neutral, and +2) or a proton at each O, or a hydride beside each metal atom, relaxed, undid that and relaxed again, and kept any form that was over 0.04 eV lower with no O–O or metal–metal bond. A wider search can still find lower ones. A sputtered or ALD film isn't made so, and its structure may differ.", "known_errors": "At 34 sites r²SCAN's search was repeated with twice the effort and another seed. Of their 50 lowest barriers, 37 stayed within 0.05 eV. The rest moved by a median of 24%, and three several-fold, mostly as the defect began in another form. At the full cutoff and with opposite finite differences, 12 hops' r²SCAN prefactors moved by 0.08 of a decade (root mean square; 20%), but the harmonic approximation itself wasn't tested. Converged again in cells eight times as large, in r²SCAN at the lower cutoff, 61 barriers moved by 0.10 eV (root mean square; 12% of their mean), and most where the defect rearranges the film widely. Nine more had saddles whose filled level lay over r²SCAN's conduction edge or within 0.3 eV of it, and at least four of those ionised. Even with their electrons kept at the defect, the nine fell by 25% on average (17% in HSE06 at those structures), and two by over 75%. At the same structures, 31 r²SCAN barriers differed in VASP by 0.05 eV (root mean square; 6%). Against the RPA at the same structures, 36 barriers of defects with H were on average 12% lower in r²SCAN, and 7 to 8% in HSE06 and DD-PBE0, while HISS's scattered by 12%. For 24 of bare vacancies, the root mean square difference was 5% in HSE06 and DD-PBE0, 10% in r²SCAN and 14% in HISS.", "lab_check": "We found no measured barrier or rate that is known to be this defect's, so these values are unchecked. Models of films' anneals and transistors' drift that were built on like calculations have missed their tests against measurements.", "cell": {"atoms": "In24 Ga24 Zn24 O96", "side_Å": 13.27, "film's_density_g/cm³": 5.53}, "site": "cell 6, site 156 (In3Zn), an O that was chosen at random, apart from its cell's others", "charges": [{"charge": "+1", "start": {"vacant_O_site_in_the_perfect_film": {"its_metals_(and_how_many_O_each_has)": "Zn at 1.98 Å (4 O), In at 2.15 Å (6 O), In at 2.40 Å (6 O), In at 2.40 Å (5 O)", "Bader_charge_e": -1.31, "electron's_potential_energy_over_the_mean_at_O_eV": 0.37}, "hydrogen_is": "H on metal", "hydrogen": [{"nearest_O_Å": 2.607, "its_metals": "Zn at 1.61 Å (3 O), In at 1.83 Å (5 O)", "Bader_charge_e": -0.42}]}, "search": "57 relaxations at neighbouring places, 36 NEBs and 49 saddles", "ionising": "It can give electrons to the conduction band, as it becomes a hydroxyl. In r²SCAN the lowest such way found has its top 1.30 eV over the start. That is only an upper bound, and has no rate, since the band lies well over its true edge at this k-point.", "hops": [{"hop": "H moves among the metals", "saddles_on_the_way": 3, "at_the_highest": "a rearrangement on the way", "H_moves_Å": [2.29], "film's_change": {"furthest_move": "In by 1.40 Å", "move_over_0.5_Å": "1 In, 2 Zn, 3 O and 1 Ga", "bonds_broken": "1 In–O, 1 Ga–O and 2 Zn–O", "bonds_made": "2 In–O, 1 Ga–O and 3 Zn–O"}, "saddle": {"its_unstable_mode_moves_most": "O", "hydrogen": [{"nearest_O_Å": 2.519, "its_metals": "Zn at 1.60 Å (3 O), In at 1.88 Å (5 O)", "Bader_charge_e": -0.44}], "moving_O's_metals": "Ga at 1.77 Å (4 O), Zn at 1.82 Å (4 O)", "atoms_within_3.5_Å_of_the_moving_O_xyz": "O 0.00 0.00 0.00; Ga -0.43 -1.68 0.36; Zn 0.05 1.20 -1.37; O 1.35 -2.48 0.46; Ga 2.18 -1.60 -0.97; O -2.01 2.07 -0.85; O 2.67 0.17 -1.39; O -1.98 -2.28 -0.54; O -0.75 -2.10 2.16; O 1.61 -0.39 2.72; O 1.01 -2.13 -2.24; O 0.60 3.16 -1.25; O 0.32 2.61 2.26", "imaginary_wavenumber_cm⁻¹": 82}, "end": {"hydrogen_is": "H on metal", "hydrogen": [{"nearest_O_Å": 2.383, "its_metals": "In at 1.96 Å (5 O), In at 1.98 Å (4 O), In at 2.31 Å (4 O)", "Bader_charge_e": -0.48}]}, "end_over_the_start_eV": {"r²SCAN": 0.4, "HSE06": 0.33, "DD-PBE0": 0.29, "HISS": 0.29, "HSE06, relaxed": 0.34}, "barrier's_range_across_methods": {"eV": 0.02, "percent_of_their_mean": 3}, "repeats": [{"method": "Exact exchange with RPA correlation in our DFT code, on r²SCAN's orbitals, with a screening cutoff of 200 eV and at the same k-point and structures. The program warns of so coarse a mesh, but in one InGaZnO₄ cell a 2×2×2 one moved a level and two barriers by under 0.01 eV (about 1% of a barrier)."}], "zero-point_change_eV": 0.0, "rates": {"100 °C": {"prefactor_THz": 1.3, "log10_of_the_rate_per_second": {"r²SCAN": 1.8, "HSE06": 2.0, "DD-PBE0": 2.1, "HISS": 1.8, "HSE06, relaxed": 1.8}, "range_in_decades": 0.3, "H's_rate_over_D's": 1.0}, "250 °C": {"prefactor_THz": 1.3, "log10_of_the_rate_per_second": {"r²SCAN": 4.8, "HSE06": 4.9, "DD-PBE0": 4.9, "HISS": 4.8, "HSE06, relaxed": 4.7}, "range_in_decades": 0.2, "H's_rate_over_D's": 1.0}, "400 °C": {"prefactor_THz": 1.3, "log10_of_the_rate_per_second": {"r²SCAN": 6.4, "HSE06": 6.5, "DD-PBE0": 6.5, "HISS": 6.4, "HSE06, relaxed": 6.4}, "range_in_decades": 0.2, "H's_rate_over_D's": 1.0}}}, {"hop": "from H on metal to a hydroxyl", "saddles_on_the_way": 1, "H_moves_Å": [3.37], "film's_change": {"furthest_move": "In by 1.55 Å", "move_over_0.5_Å": "2 In and 2 O", "bonds_broken": "1 In–O", "bonds_made": "3 In–O"}, "saddle": {"its_unstable_mode_moves_most": "H", "hydrogen": [{"nearest_O_Å": 1.564, "its_metals": "Zn at 1.74 Å (3 O), In at 2.06 Å (4 O)", "Bader_charge_e": -0.08}], "atoms_within_3.5_Å_of_the_moving_H_xyz": "H 0.00 0.00 0.00; O 0.99 0.26 1.18; Zn -0.54 -1.35 -0.95; In -0.85 1.34 -1.32; O -0.24 -2.21 0.89; O -0.41 2.43 0.38; Zn 2.21 1.31 0.00; O 1.31 1.21 -1.88; Ga 1.26 -1.48 1.75; In -0.97 1.50 2.09; O -2.36 -2.13 -0.60; In -2.51 -1.53 1.40; O -1.69 -0.28 2.77; O 0.04 -1.90 -2.74; O -3.01 1.23 -1.06; O 2.78 -1.82 -0.92", "imaginary_wavenumber_cm⁻¹": 987}, "end": {"hydrogen_is": "a hydroxyl", "hydrogen": [{"nearest_O_Å": 0.976, "next_O_Å": 1.83, "between_those_O_Å": 2.74, "nearest_O's_metals": "Ga at 1.86 Å (4 O), Zn at 2.00 Å (4 O)", "Bader_charge_e": 0.6}], "trapped_electrons": {"of_the_highest_filled_level": "Zn with 3 O has 19% (and gains 0.41 e), In with 4 O has 19% (and gains 0.62 e)", "closest_of_those_metals": "Zn–In at 2.57 Å, against 3.26 in the perfect film"}}, "end_over_the_start_eV": {"r²SCAN": -0.71, "HSE06": -0.78, "HISS": -0.6}, "barrier_eV": {"r²SCAN": 0.98, "HSE06": 1.0, "DD-PBE0": 1.03, "HISS": 1.11, "HSE06, relaxed": 1.0}, "barrier's_range_across_methods": {"eV": 0.12, "percent_of_their_mean": 12}, "zero-point_change_eV": -0.04, "rates": {"100 °C": {"prefactor_THz": 15.0, "log10_of_the_rate_per_second": {"r²SCAN": -0.1, "HSE06": -0.3, "DD-PBE0": -0.7, "HISS": -1.8, "HSE06, relaxed": -0.4}, "range_in_decades": 1.7, "H's_rate_over_D's": 2.7}, "250 °C": {"prefactor_THz": 8.0, "log10_of_the_rate_per_second": {"r²SCAN": 3.4, "HSE06": 3.3, "DD-PBE0": 3.0, "HISS": 2.2, "HSE06, relaxed": 3.2}, "range_in_decades": 1.2, "H's_rate_over_D's": 2.0}, "400 °C": {"prefactor_THz": 6.0, "log10_of_the_rate_per_second": {"r²SCAN": 5.4, "HSE06": 5.3, "DD-PBE0": 5.1, "HISS": 4.5, "HSE06, relaxed": 5.3}, "range_in_decades": 0.9, "H's_rate_over_D's": 1.7}}}, {"hop": "from H on metal to a hydroxyl", "saddles_on_the_way": 3, "H_moves_Å": [1.62], "film's_change": {"furthest_move": "In by 1.35 Å", "move_over_0.5_Å": "2 In, 4 O, 2 Zn and 1 Ga", "bonds_broken": "1 In–O, 1 Ga–O and 3 Zn–O", "bonds_made": "2 In–O, 1 Ga–O and 2 Zn–O"}, "saddle": {"its_unstable_mode_moves_most": "H", "hydrogen": [{"nearest_O_Å": 1.459, "its_metals": "In at 2.00 Å (4 O), Zn at 2.06 Å (3 O)", "Bader_charge_e": -0.02}], "atoms_within_3.5_Å_of_the_moving_H_xyz": "H 0.00 0.00 0.00; O -0.88 -1.10 0.38; In 0.48 1.92 -0.31; Zn 1.96 -0.63 0.08; O 1.30 -1.27 1.86; In -0.92 -0.64 2.40; O 1.66 -1.11 -1.81; O -1.56 2.34 0.12; Ga -2.36 -1.57 -0.60; O -1.01 0.15 -2.97; Zn 0.72 -3.07 1.21; O 2.66 1.99 -0.84; In -0.03 -1.69 -3.06", "imaginary_wavenumber_cm⁻¹": 1182}, "end": {"hydrogen_is": "a hydroxyl", "hydrogen": [{"nearest_O_Å": 0.977, "next_O_Å": 2.74, "between_those_O_Å": 2.76, "nearest_O's_metals": "Ga at 1.87 Å (4 O), In at 2.15 Å (5 O)", "Bader_charge_e": 0.56}], "trapped_electrons": {"of_the_highest_filled_level": "In with 4 O has 20% (and gains 0.68 e), Zn with 3 O has 12% (and gains 0.26 e)", "closest_of_those_metals": "In–Zn at 2.76 Å, against 3.26 in the perfect film"}}, "end_over_the_start_eV": {"r²SCAN": 0.19, "HSE06": 0.02, "DD-PBE0": 0.02, "HISS": 0.04, "HSE06, relaxed": 0.03}, "barrier_eV": {"r²SCAN": 1.03, "HSE06": 0.96, "DD-PBE0": 0.96, "HISS": 1.02, "HSE06, relaxed": 0.97}, "barrier's_range_across_methods": {"eV": 0.07, "percent_of_their_mean": 7}, "zero-point_change_eV": -0.03, "rates": {"100 °C": {"prefactor_THz": 3.6, "log10_of_the_rate_per_second": {"r²SCAN": -1.4, "HSE06": -0.4, "DD-PBE0": -0.4, "HISS": -1.2, "HSE06, relaxed": -0.6}, "range_in_decades": 1.0, "H's_rate_over_D's": 4.0}, "250 °C": {"prefactor_THz": 1.4, "log10_of_the_rate_per_second": {"r²SCAN": 2.2, "HSE06": 2.9, "DD-PBE0": 2.9, "HISS": 2.3, "HSE06, relaxed": 2.8}, "range_in_decades": 0.7, "H's_rate_over_D's": 2.4}, "400 °C": {"prefactor_THz": 0.94, "log10_of_the_rate_per_second": {"r²SCAN": 4.2, "HSE06": 4.8, "DD-PBE0": 4.8, "HISS": 4.3, "HSE06, relaxed": 4.7}, "range_in_decades": 0.6, "H's_rate_over_D's": 1.9}}}], "notes": ["The search ended while the defect was still finding lower forms, so few of this one's hops were tried."]}], "note_on_the_runs": "A run of rough relaxations has up to four, with the time of all and the steps of the longest.", "run_times": ["rough r²SCAN relaxations of a search, in our DFT code, 9 runs (168 atoms): 362 to 599 s each on 8 vCPUs (AMD EPYC).", "rough r²SCAN bands, with their saddles and descents, in our DFT code, 36 runs (168 atoms): 396 to 3,952 s each on 8 vCPUs (AMD EPYC, AMD EPYC 9755, Intel Xeon).", "rough r²SCAN relaxations of a search, in our DFT code, 9 runs (168 atoms): 708 to 3,383 s each on 4 vCPUs (AMD EPYC 9755, Intel Xeon).", "r²SCAN saddle search and single point, in our DFT code, 4 runs (168 atoms): 218 to 463 s each on 8 vCPUs (AMD EPYC, AMD EPYC 9755).", "single points in HSE06, DD-PBE0, HISS, with the search for lower states, in our DFT code, 3 runs (168 atoms): 41 to 55 s each on one H100.", "HSE06 saddle search and single point, in our DFT code, 2 runs (168 atoms): 30 to 33 s each on one H100.", "r²SCAN relaxation and single point, in our DFT code, 3 runs (168 atoms): 319 to 349 s each on 8 vCPUs (AMD EPYC, AMD EPYC 9755).", "single points in HSE06, DD-PBE0, HISS, with the search for lower states, in our DFT code, 3 runs (168 atoms): 42 to 91 s each on one H200.", "HSE06 relaxation and single point, in our DFT code, 2 runs (168 atoms): 26 to 29 s each on one H200.", "the whole cell's rough r²SCAN force constants, by finite differences, in our DFT code, 3 runs (168 atoms): 188 to 236 s each on one H100.", "HSE06 relaxation and single point, in our DFT code (168 atoms): 23 s on one H100.", "HSE06 saddle search and single point, in our DFT code (168 atoms): 35 s on one H200.", "the whole cell's rough r²SCAN force constants, by finite differences, in our DFT code (168 atoms): 181 s on one H200.", "single point with r²SCAN, then the RPA, in our DFT code, 2 runs (168 atoms): 309 to 312 s each on one H100."]}